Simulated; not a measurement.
{"formula": "La2MnNi9", "space_group": "Cmmm", "property": "orbital make-up of the electronic states", "method": {"name": "r²SCAN, with Löwdin's projections of the states", "program": "our DFT code", "known_error": "In our tests on 61 crystals, our DFT code and VASP agreed within 0.05 eV on a centre and 1 point on a share nine times in ten, but another choice of orbitals often changes a share by 10 to 60% of itself, and typically moves a centre by 0.1 eV, or by 0.3 for an early metal's d and 0.7 for a metal's p."}, "notes": ["Our DFT code projects the states on free atoms' orbitals, made orthogonal by Löwdin's method, and our own script averages over energy, so counts and shares are approximate.", "A shell's centre is the mean energy of the middle 80% of its filled states, over all its element's atoms, and its marks are the means around their 10% and 90% points. Its count includes its share of the bonds, so a formally empty shell has one too.", "Energies are from the Fermi level, and states are counted down to −12 eV, or −17 for La 5d. A shell may have gaps between its marks, so its centre is a mean and needn't be a level. Weight in a distant band can pull a mark far out, and the centre too.", "Densities of states are of both spins, and are converged to about 5%, except beside narrow peaks and in dips. Those at the Fermi level are averaged over about 0.1 eV, so beside a steep edge they take in its tail.", "The rest of the states lies in shells that aren't named, such as most elements' outer s, or in no orbital, as between the atoms. Most metals' empty p shells aren't projected on, so their neighbours' counts and shares take in part of that weight.", "The d shell of La is wide enough to take in part of the neighbours' states, so its weight in the filled states and at the Fermi level can be too high.", "The f shell of La is empty in the free atom, so its count is mixed in from other states, and its weight in the filled states and at the Fermi level depends much on the projection.", "The remaining notes are on the crystal's structure and ground state.", "r²SCAN can give a metal moments that are too large, or that the real one lacks, and can choose the wrong order."], "structure": {"cell": {"a": 4.996, "b": 8.63, "c": 7.989}, "sites": [["La", "4k", 0, 0, 0.2614], ["Mn", "2b", 0.5, 0, 0], ["Ni", "2c", 0.5, 0, 0.5], ["Ni", "4e", 0.25, 0.25, 0], ["Ni", "4f", 0.25, 0.25, 0.5], ["Ni", "8n", 0, 0.3288, 0.2515]], "relaxed_in": "r²SCAN", "starting_structure": "a guess, made by putting other elements into another crystal's structure, and relaxing or resizing it with learned potentials"}, "values": {"filled_shells": {"La 5d": {"electrons_per_atom": 2.6, "centre_eV": -2.81, "lower_mark_eV": -5.0, "upper_mark_eV": -0.8}, "La 4f": {"electrons_per_atom": 0.3, "centre_eV": -1.8, "lower_mark_eV": -3.5, "upper_mark_eV": -0.5}, "Mn 3d": {"electrons_per_atom": 5.6, "centre_eV": -2.84, "lower_mark_eV": -4.2, "upper_mark_eV": -1.0}, "Ni 3d": {"electrons_per_atom": 8.8, "centre_eV": -1.81, "lower_mark_eV": -3.3, "upper_mark_eV": -0.6}}, "states_at_the_fermi_level_per_eV_per_atom": 0.64, "mean_states_per_eV_per_atom_in_ranges_from_the_fermi_level": {"−1.5 to 0 eV": 2.08, "−0.3 to 0 eV": 0.72, "0 to 0.3 eV": 0.59, "0 to 1.5 eV": 0.6}, "shares_at_the_fermi_level_percent": {"Ni 3d": 71, "La 5d": 8, "Mn 3d": 3, "La 4f": 1, "the rest": 16}, "states_at_the_fermi_level_per_eV_per_atom_of_its_element": {"La 5d": 0.32, "La 4f": 0.049, "Mn 3d": 0.25, "Ni 3d": 0.61}}, "ground_state": {"method": "r²SCAN", "program": "our DFT code", "energy_above_hull_meV_per_atom": 13, "magnetic_order": "ferromagnetic"}, "notes_on_the_results": {"notes": ["Within 1.5 eV of the Fermi level the density of states, per eV and atom and averaged over about 0.1 eV, is highest (2.83) at −0.80 eV. Within 1.5 eV of the Fermi level it is lowest (0.46) at +0.60 eV."]}, "run_times": {"this_property": ["Our DFT code, r²SCAN single point with density of states (12 atoms, 320 k-points, 2,025-point k-mesh for the density of states, spin-polarised): 94 s on 16 vCPUs (AMD EPYC)."]}}